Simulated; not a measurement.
{"material": "amorphous Al₄₅Si₃₉Mg₈Sc₈ oxide", "family": "silicate, aluminate and oxynitride glasses", "design": {"Al": 45, "Mg": 8, "Sr": 0, "La": 0, "Y": 0, "Sc": 8, "Ta": 0, "Ti": 0, "nitrogen": 0}, "nominal_atomic_percent": {"Al": 16.95, "Si": 14.69, "Mg": 3.01, "Sc": 3.01, "O": 62.34}, "method": "One small cell of this glass, which a learned potential quenched from the melt. r²SCAN in the DFT code relaxed the atoms without spin, in a cell whose volume the potential had set, and HSE06 was run on the result. A gap lies between a cell's highest filled and lowest empty levels at Γ, so tail and defect states count. The formation energy is from the elements' crystals and O₂ and N₂ molecules, with no correction. The quench is many orders of magnitude faster than any real melt's, and the glass has no hydrogen or pores, so a deposited film may be denser or lighter. This composition may crystallise or unmix when it is really melted.", "check_against_measurements": "None of these values has been checked against measurements.", "atoms_in_the_cell": {"Al": 14, "Mg": 2, "O": 50, "Sc": 2, "Si": 12}, "shows_crystalline_order": false, "formation_energy_ev_per_atom": -3.041, "r2scan_gap_ev": 4.173, "hse06_gap_ev": 5.495, "relaxation": {"converged": true, "steps": 9, "energy_change_ev": -0.092, "largest_force_left_ev_per_angstrom": 0.014}, "structure_from_the_learned_potential": {"cubic_cell_side_angstrom": 10.114, "positions_angstrom": {"Al": [[6.372, 5.605, 7.189], [7.307, 5.887, 4.307], [7.557, 3.873, 0.236], [0.388, 7.495, 2.847], [7.766, 2.64, 3.128], [2.321, 8.078, 5.053], [6.78, 1.232, 0.303], [4.586, 9.686, 0.131], [8.783, 9.074, 10.061], [6.037, 5.112, 2.332], [4.376, 5.843, 4.781], [2.384, 6.86, 0.599], [3.367, 8.929, 7.995], [1.762, 6.444, 8.034]], "Mg": [[6.613, 0.42, 5.041], [5.137, 8.165, 2.95]], "O": [[2.36, 7.956, 6.856], [4.668, 8.102, 1.001], [9.449, 3.168, 2.868], [4.12, 2.904, 1.819], [5.332, 0.655, 1.394], [7.401, 2.521, 9.189], [3.842, 7.461, 4.413], [9.247, 2.484, 7.416], [0.434, 5.983, 6.984], [6.593, 9.122, 6.405], [1.27, 1.996, 9.568], [0.999, 6.949, 4.518], [0.264, 9.671, 9.828], [2.883, 9.898, 9.598], [3.691, 0.739, 3.375], [4.127, 2.787, 7.574], [8.744, 6.189, 5.105], [7.551, 9.508, 8.888], [7.157, 4.324, 3.455], [1.69, 0.618, 1.728], [9.797, 6.086, 2.021], [0.582, 4.336, 4.911], [5.992, 5.895, 5.512], [4.407, 4.96, 3.199], [1.832, 7.758, 1.922], [4.862, 5.243, 8.09], [8.275, 0.992, 3.757], [8.662, 7.348, 0.044], [5.355, 1.004, 9.207], [9.266, 8.719, 2.915], [6.455, 1.734, 6.882], [7.215, 2.608, 1.416], [6.406, 6.665, 3.005], [5.949, 1.981, 3.69], [1.439, 1.984, 3.996], [1.852, 4.136, 2.604], [3.073, 7.237, 9.079], [0.931, 6.272, 9.747], [3.438, 5.416, 0.888], [9.108, 4.615, 9.96], [2.267, 4.619, 8.152], [6.304, 5.079, 0.595], [7.362, 4.233, 7.254], [5.08, 8.645, 8.68], [3.513, 4.837, 5.888], [6.624, 9.292, 3.45], [6.771, 6.999, 8.147], [4.02, 0.233, 7.073], [1.723, 9.481, 4.238], [7.929, 0.001, 1.187]], "Sc": [[0.456, 3.443, 8.578], [5.096, 6.631, 9.722]], "Si": [[2.048, 0.637, 3.327], [4.809, 1.626, 2.626], [9.594, 6.114, 0.436], [0.144, 5.818, 5.419], [8.051, 9.75, 2.85], [3.345, 4.314, 2.091], [7.67, 2.704, 7.563], [0.73, 3.396, 3.577], [1.478, 0.521, 0.109], [6.604, 8.632, 7.894], [3.684, 4.317, 7.395], [4.955, 1.4, 7.658]]}}, "structure_relaxed_by_dft": {"cubic_cell_side_angstrom": 10.114, "positions_angstrom": {"Al": [[6.36, 5.599, 7.179], [7.31, 5.906, 4.319], [7.54, 3.884, 0.242], [0.395, 7.5, 2.826], [7.781, 2.647, 3.14], [2.312, 8.085, 5.048], [6.763, 1.258, 0.347], [4.59, 9.683, 0.137], [8.77, 9.066, 10.04], [6.057, 5.119, 2.349], [4.367, 5.842, 4.775], [2.345, 6.809, 0.594], [3.364, 8.942, 7.988], [1.755, 6.444, 8.024]], "Mg": [[6.65, 0.394, 5.034], [5.162, 8.168, 2.963]], "O": [[2.374, 7.959, 6.857], [4.749, 8.111, 0.995], [9.461, 3.178, 2.834], [4.094, 2.89, 1.851], [5.318, 0.661, 1.413], [7.4, 2.511, 9.217], [3.84, 7.467, 4.417], [9.27, 2.524, 7.457], [0.443, 5.991, 6.974], [6.554, 9.069, 6.364], [1.259, 1.985, 9.606], [0.997, 6.949, 4.506], [0.275, 9.633, 9.839], [2.891, 9.901, 9.6], [3.691, 0.721, 3.399], [4.182, 2.804, 7.576], [8.736, 6.219, 5.135], [7.583, 9.471, 8.818], [7.176, 4.333, 3.474], [1.684, 0.606, 1.743], [9.799, 6.082, 2.016], [0.547, 4.343, 4.896], [5.981, 5.889, 5.51], [4.419, 4.975, 3.18], [1.845, 7.732, 1.909], [4.83, 5.282, 8.064], [8.298, 1.003, 3.731], [8.655, 7.344, 0.041], [5.373, 0.988, 9.215], [9.272, 8.723, 2.84], [6.496, 1.697, 6.902], [7.182, 2.643, 1.443], [6.417, 6.671, 3.018], [5.951, 1.982, 3.718], [1.447, 2.004, 3.985], [1.849, 4.176, 2.619], [3.049, 7.234, 9.098], [0.909, 6.244, 9.729], [3.419, 5.389, 0.87], [9.097, 4.607, 9.957], [2.264, 4.597, 8.147], [6.306, 5.103, 0.608], [7.324, 4.212, 7.278], [5.069, 8.633, 8.657], [3.488, 4.834, 5.872], [6.642, 9.306, 3.429], [6.758, 6.985, 8.151], [4.016, 0.255, 7.075], [1.702, 9.489, 4.242], [7.919, 0.027, 1.153]], "Sc": [[0.476, 3.439, 8.633], [5.093, 6.662, 9.695]], "Si": [[2.05, 0.647, 3.34], [4.805, 1.625, 2.658], [9.579, 6.107, 0.432], [0.141, 5.828, 5.409], [8.066, 9.768, 2.826], [3.343, 4.314, 2.1], [7.678, 2.694, 7.597], [0.724, 3.406, 3.567], [1.476, 0.495, 0.131], [6.607, 8.61, 7.859], [3.676, 4.32, 7.384], [4.978, 1.398, 7.662]]}}, "run_times": ["a learned potential's quench at 7 K/ps in LAMMPS, 4 melts to a run, 4 runs (401 atoms): 3,030 to 3,356 s each on 4 vCPUs (Intel Xeon).", "a learned potential's quench of 6 small cells in LAMMPS (80 atoms): 267 s on 4 vCPUs (AMD EPYC).", "r²SCAN relaxation, 6 runs (79 to 82 atoms): 19 to 93 s each on 16 vCPUs (AMD EPYC, Intel Xeon).", "r²SCAN single point, 6 runs (79 to 82 atoms): 5 to 14 s each on 16 vCPUs (AMD EPYC, Intel Xeon).", "HSE06 single point, 6 runs (79 to 82 atoms): 9 to 49 s each on 16 vCPUs (AMD EPYC, Intel Xeon)."]}